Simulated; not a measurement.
{"title": "Electromigration barriers: the Ti antisite with a vacancy in Al2Ti", "crystal": {"formula": "Al2Ti", "structure": "space group Cmmm", "space group": "Cmmm (65)", "r²SCAN conventional cell's edges in Å, and its angles": [3.914, 12.075, 3.991, 90.0, 90.0, 90.0]}, "method": "Plane-wave PAW DFT in our DFT code, in a periodic cell of 96 sites, at the perfect crystal's lattice at 0 K, with no spin–orbit coupling or zero-point energy. The learned potential PET-MAD proposed the starting structures, and gives none of the values. Structures and vibrations are r²SCAN's, without spin, with 0.25 eV of Gaussian smearing and k-points about 0.26 Å⁻¹ apart. Energies are single points on an interpolated mesh that is three times as fine, extrapolated from 0.15 eV of smearing to none, each with a search for lower electronic and magnetic states at 0.40 Å⁻¹. PBEsol and RPBE take those structures, scaled to their own volumes of the crystal. The smooth cutoff's middle is 360 eV in r²SCAN and 360 eV in the others. Each energy is corrected to zero pressure, by r²SCAN's stress and bulk modulus. The vibrations of form 2, form 3, the saddle of hop 4, the saddle of hop 13, the saddle of hop 14, the saddle of hop 16, the saddle of hop 17 and the saddle of hop 18 were run separately, in 37 minutes on an H100, and aren't among its listed runs.", "lab_check": "This method missed its lab check. The main method differed from the measured values of 12 energies of vacancies' formation and migration by 12% on average; 5 elements' activation energies of self-diffusion by 3% on average; 5 elements' diffusion coefficients at high temperatures by a factor of 6.9 on average (all too low); 7 tracers' activation energies in compounds by 27% on average (5 too high); and 4 tracers' diffusion coefficients in compounds by a factor of 110 on average (all too low). Those are in Al, Co, Cu, Mo, MoSi2, Ni2Si, Ni3Al, NiAl, TiAl and W, and we found no firm value for Ru, Rh or Ir. Only the compounds' tracers were outside our limits. Compounds were taken as exactly stoichiometric, though a slight excess of one element can move their energies by more than these misses.", "our_tests": "In r²SCAN, in five or six crystals of high symmetry, cells of over twice the size moved 24 single defects' formation energies by 2% on average (0.13 eV at most), and 10 vacancies' barriers by 2% (0.08 eV). One of those cells' 9 searches for an interstitial missed its lowest form, by 0.2 eV. Denser k-points moved such energies by under 1% on average, and prefactors by up to threefold. A second search, on another potential, repeated 20 of 20 defects' barriers, and VASP's single points differed on 13 by under 1% on average (0.04 eV at most). A search can still miss a lower form or route. ", "about": "As this defect travels it carries 2 Al atoms the other way and 1 Ti atom with it. A migration barrier is the highest saddle of the lowest route found on which the defect advances without end, over the lowest form that has the same atoms, which needn't lie on that route. How much it carries depends on its number too, so the activation energy adds its formation energy, with atoms taken from or given to the bulk. That is an effective energy at 300 °C, with the chemical potentials that the bulk's single defects set at the exact composition. Rates are from classical harmonic transition-state theory, with the forms in equilibrium with each other, and are poor for barriers under about 0.15 eV. All methods use r²SCAN's vibrations of all the free atoms, in which any mode under 1.0 THz counts as that, but for a saddle's unstable one. Diffusion is that of a walk on the listed hops. A hop with no prefactor of its own takes that of r²SCAN's limiting one, and a form with no vibrations of its own takes the entropy of r²SCAN's lowest. The walk's count of parallel paths can be threefold off. The temperatures stand for a working chip, an accelerated test and the hottest step in making its wiring, at zero pressure. The current's force isn't calculated here. Lengths are in Å, volumes in Å³, charges in e and moments in μB. Bader charges are rough, and are left out where the program found their basins unstable.", "search": {"about": "The potential tried hops of near atoms of either element into an empty site, and of two in a chain where one alone fell back. The defect had to stay within about 5 Å across, with at most three further misplaced atoms or empty sites. It sought no saddle over 7 eV. r²SCAN screened the likely hops by single points, and refined the lowest routes by climbing-image elastic bands.", "on the potential": {"forms": 596, "elastic bands": 685}, "in r²SCAN": {"single points": 53, "relaxations": 18, "elastic bands": 19}}, "effective formation energy of its lowest form, eV": {"r²SCAN": 2.82, "PBEsol": 2.73, "RPBE": 2.5, "spread": "0.32 eV, or 12% of their mean size"}, "binding energy of form 1 against its parts far apart (Al vacancy and Ti on Al's site), in eV, positive if bound": {"r²SCAN": 0.15, "PBEsol": 0.15, "RPBE": 0.15}, "supercell": [[-7.8275, 0.0, 7.9828], [-7.8275, 0.0, -7.9828], [7.8275, -12.0748, 0.0]], "perfect crystal, in r²SCAN": {"Al": {"mean Bader charge": -0.43, "mean Bader volume": 17.3}, "Ti": {"mean Bader charge": 0.85, "mean Bader volume": 12.5}}, "forms, with energies over each method's lowest": [{"form": 1, "energy, eV": {"r²SCAN": 0.0, "PBEsol": 0.0, "RPBE": 0.0}, "in r²SCAN": {"parts": [{"part": "Al vacancy", "site's multiplicity and symmetry": "2, mmm", "neighbours": {"Ti": "2 at 2.72, 2 at 2.75", "Al": "2 at 2.72, 2 at 2.74, 4 at 2.88"}, "neighbours in the perfect cell": {"Ti": "4 at 2.72", "Al": "4 at 2.80, 4 at 2.88"}, "neighbours' mean Bader charges": {"Ti": 0.87, "Al": -0.51}}, {"part": "Ti on Al's site", "site's multiplicity and symmetry": "2, mmm", "neighbours": {"Ti": "2 at 2.75, 2 at 2.79", "Al": "2 at 2.75, 2 at 2.79, 4 at 2.85"}, "Bader charge": 0.77, "Bader volume": 12.5, "moment": 0.88}], "the parts' distances from each other, from an antisite's lattice site": [3.91], "structure": {"elements, in order": "Al62Ti33", "positions": [[-11.7142, 0.0002, 1.9796], [-9.7787, -2.0375, 1.992], [-1.9511, -10.0376, 1.9919], [-7.8301, -6.0256, -0.0001], [-1.9555, -6.0329, -5.9861], [-7.8311, -8.1208, 1.9964], [-7.827, -3.9491, 2.007], [-5.8716, -0.0001, -3.9947], [-7.7998, -0.0003, -1.9489], [-5.8637, -2.0786, -1.9948], [1.9637, -9.9964, -1.9948], [-7.7994, 0.0004, 1.949], [-5.8636, -2.0783, 1.9949], [1.9643, -9.9962, 1.9945], [-5.8711, 0.0, 3.9946], [-7.8381, -0.0001, 5.9891], [-5.8759, -2.0779, 5.9831], [-5.8759, -9.9969, -1.9995], [-3.9085, -6.0373, -3.9914], [-5.8695, -6.0373, -1.9944], [-3.9128, -8.1285, -2.0015], [-3.9079, -3.9583, -2.0013], [-3.91, -6.0446, -0.0001], [-5.8695, -6.037, 1.9943], [-3.913, -8.1285, 2.0018], [-3.908, -3.9583, 2.0012], [-3.9088, -6.0374, 3.9912], [1.958, -6.0377, -1.9945], [-3.9081, -8.1163, 5.981], [-3.9131, -3.9462, 5.981], [-9.785, 0.0005, 3.9859], [-3.9769, -0.0004, -1.9541], [-1.9625, -2.0783, -1.9947], [-1.9622, -9.9963, 5.9876], [-1.9905, 0.0002, 0.0001], [-3.9775, 0.0006, 1.9542], [-1.9625, -2.0779, 1.9948], [-1.9627, -9.9963, -5.988], [-9.7855, 0.0, -3.9866], [-11.714, -0.0003, -1.9792], [-9.7787, -2.0371, -1.9914], [-1.9513, -10.0376, -1.991], [-0.0028, -6.0375, -3.9914], [-1.9553, -6.042, -1.9968], [0.0004, -8.126, -2.0066], [-0.0034, -3.954, -1.9968], [-0.0022, -6.0492, 0.0001], [-1.9556, -6.0414, 1.9967], [0.0005, -8.1254, 2.0068], [-0.0037, -3.9538, 1.9968], [-0.003, -6.0373, 3.9914], [-1.9556, -6.0332, 5.9859], [-7.8311, -8.1208, -1.9969], [-7.8272, -3.9493, -2.0071], [-13.7131, 0.0, 0.0004], [-7.8383, 0.0005, -5.9889], [-5.8759, -2.0777, -5.9828], [-5.8761, -9.9971, 1.9997], [3.9173, -6.03, 0.0], [1.9581, -6.0373, 1.9945], [-3.908, -8.1162, -5.9815], [-3.913, -3.9464, -5.9808], [-9.7833, -4.1208, -0.0004], [-1.9558, -7.9538, 0.0005], [-7.8423, -10.1873, -0.0007], [-7.7847, -1.927, 0.0007], [-5.8699, -4.1506, -3.9917], [-5.8701, -7.9246, 3.9905], [-5.8669, -4.1281, -0.0004], [1.9612, -7.9468, 0.0003], [-5.8699, -4.1503, 3.9921], [-5.8698, -7.9243, -3.9911], [-3.9255, -10.1843, -4.0069], [-3.9253, -1.8901, -3.9746], [-3.9541, -10.1631, -0.0008], [-3.9065, -1.9198, 0.0001], [-3.9255, -10.1848, 4.0083], [-3.9255, -1.89, 3.9748], [-1.9555, -4.1356, -3.9993], [-1.9557, -7.9393, 3.983], [-1.9568, -4.1539, -0.0003], [-9.7848, -7.9207, 0.0001], [-1.9558, -4.1352, 3.9998], [-1.9553, -7.9396, -3.9836], [0.0125, -10.1818, -4.0033], [-7.8143, -1.8926, 4.0038], [0.0428, -10.1483, -0.0004], [-0.0149, -1.8872, 0.0003], [0.0139, -10.182, 4.0044], [-7.8146, -1.8926, -4.0045], [1.9557, -4.1498, -0.0002], [-5.8718, -7.9248, 0.0003], [3.9209, -10.1547, -0.0009], [-11.7817, -1.9119, 0.0001], [-9.7468, -0.0007, 0.0004]]}}}, {"form": 2, "energy, eV": {"r²SCAN": 0.15, "PBEsol": 0.14, "RPBE": 0.13}, "in r²SCAN": {"parts": [{"part": "Al vacancy", "site's multiplicity and symmetry": "2, mmm"}, {"part": "Ti on Al's site", "site's multiplicity and symmetry": "2, mmm", "moment": 0.82}], "the parts' distances from each other, from an antisite's lattice site": [3.99], "its vibrations' entropy over form 1's, with thermal expansion, in k": 0.1, "its share of these defects at 300 °C": 0.05}}, {"form": 3, "energy, eV": {"r²SCAN": 0.15, "PBEsol": 0.17, "RPBE": 0.16}, "in r²SCAN": {"parts": [{"part": "Al vacancy", "site's multiplicity and symmetry": "2, mmm"}, {"part": "Ti on Al's site", "site's multiplicity and symmetry": "2, mmm", "moment": 0.9}], "the parts' distances from each other, from an antisite's lattice site": [5.59], "its vibrations' entropy over form 1's, with thermal expansion, in k": 0.1, "its share of these defects at 300 °C": 0.09}}, {"form": 4, "energy, eV": {"r²SCAN": 0.22, "PBEsol": 0.22, "RPBE": 0.22}, "in r²SCAN": {"parts": [{"part": "Al vacancy", "site's multiplicity and symmetry": "2, mmm"}, {"part": "Ti on Al's site", "site's multiplicity and symmetry": "2, mmm", "moment": 1.04}], "the parts' distances from each other, from an antisite's lattice site": [3.99]}}, {"form": 5, "energy, eV": {"r²SCAN": 0.27, "PBEsol": 0.18, "RPBE": 0.19}, "in r²SCAN": {"parts": [{"part": "Al vacancy", "site's multiplicity and symmetry": "2, mmm"}, {"part": "Ti on Al's site", "site's multiplicity and symmetry": "4, m2m"}], "the parts' distances from each other, from an antisite's lattice site": [3.95]}}, {"form": 6, "energy, eV": {"r²SCAN": 0.32, "PBEsol": 0.34, "RPBE": 0.34}, "in r²SCAN": {"parts": [{"part": "Al vacancy", "site's multiplicity and symmetry": "2, mmm"}, {"part": "Ti on Al's site", "site's multiplicity and symmetry": "2, mmm", "moment": 1.01}], "the parts' distances from each other, from an antisite's lattice site": [2.8]}}, {"form": 7, "energy, eV": {"r²SCAN": 0.36, "PBEsol": 0.31, "RPBE": 0.32}, "in r²SCAN": {"parts": [{"part": "Al vacancy", "site's multiplicity and symmetry": "2, mmm"}, {"part": "Ti on Al's site", "site's multiplicity and symmetry": "2, mmm", "moment": 0.96}], "the parts' distances from each other, from an antisite's lattice site": [3.91]}}, {"form": 8, "energy, eV": {"r²SCAN": 0.38, "PBEsol": 0.4, "RPBE": 0.4}, "in r²SCAN": {"parts": [{"part": "Al vacancy", "site's multiplicity and symmetry": "2, mmm"}, {"part": "Ti on Al's site", "site's multiplicity and symmetry": "2, mmm", "moment": 1.06}], "the parts' distances from each other, from an antisite's lattice site": [2.8]}}, {"form": 9, "energy, eV": {"r²SCAN": 0.44, "PBEsol": 0.33, "RPBE": 0.33}, "in r²SCAN": {"parts": [{"part": "Al vacancy", "site's multiplicity and symmetry": "2, mmm"}, {"part": "Ti on Al's site", "site's multiplicity and symmetry": "4, m2m"}], "the parts' distances from each other, from an antisite's lattice site": [4.84]}}, {"form": 10, "energy, eV": {"r²SCAN": 0.47, "PBEsol": 0.37, "RPBE": 0.38}, "in r²SCAN": {"parts": [{"part": "Al vacancy", "site's multiplicity and symmetry": "2, mmm"}, {"part": "Ti on Al's site", "site's multiplicity and symmetry": "4, m2m"}], "the parts' distances from each other, from an antisite's lattice site": [5.62]}}, {"form": 11, "energy, eV": {"r²SCAN": 0.65, "PBEsol": 0.59, "RPBE": 0.59}, "in r²SCAN": {"parts": [{"part": "Al vacancy", "site's multiplicity and symmetry": "2, mmm"}, {"part": "Ti on Al's site", "site's multiplicity and symmetry": "4, m2m", "moment": 0.84}], "the parts' distances from each other, from an antisite's lattice site": [2.86]}}, {"form": 12, "energy, eV": {"r²SCAN": 0.68, "PBEsol": 0.57, "RPBE": 0.55}, "in r²SCAN": {"parts": [{"part": "Al vacancy", "site's multiplicity and symmetry": "2, mmm"}, {"part": "Ti on Al's site", "site's multiplicity and symmetry": "4, m2m"}], "the parts' distances from each other, from an antisite's lattice site": [2.88]}}, {"form": 13, "energy, eV": {"r²SCAN": 0.9, "PBEsol": 0.77, "RPBE": 0.74}, "in r²SCAN": {"parts": [{"part": "Al vacancy", "site's multiplicity and symmetry": "4, m2m"}, {"part": "Ti on Al's site", "site's multiplicity and symmetry": "4, m2m"}], "the parts' distances from each other, from an antisite's lattice site": [3.99]}}, {"form": 14, "energy, eV": {"r²SCAN": 0.9, "PBEsol": 0.86, "RPBE": 0.83}, "in r²SCAN": {"parts": [{"part": "Al vacancy", "site's multiplicity and symmetry": "4, m2m"}, {"part": "Ti on Al's site", "site's multiplicity and symmetry": "2, mmm", "moment": 0.97}], "the parts' distances from each other, from an antisite's lattice site": [2.88]}}, {"form": 15, "energy, eV": {"r²SCAN": 0.97, "PBEsol": 0.82, "RPBE": 0.8}, "in r²SCAN": {"parts": [{"part": "Al vacancy", "site's multiplicity and symmetry": "4, m2m"}, {"part": "Ti on Al's site", "site's multiplicity and symmetry": "4, m2m"}], "the parts' distances from each other, from an antisite's lattice site": [4.82]}}, {"form": 16, "energy, eV": {"r²SCAN": 1.0, "PBEsol": 0.85, "RPBE": 0.82}, "in r²SCAN": {"parts": [{"part": "Al vacancy", "site's multiplicity and symmetry": "4, m2m"}, {"part": "Ti on Al's site", "site's multiplicity and symmetry": "4, m2m"}], "the parts' distances from each other, from an antisite's lattice site": [3.91]}}, {"form": 17, "energy, eV": {"r²SCAN": 1.12, "PBEsol": 0.85, "RPBE": 0.91}, "in r²SCAN": {"parts": [{"part": "Al vacancy", "site's multiplicity and symmetry": "4, m2m"}, {"part": "Ti on Al's site", "site's multiplicity and symmetry": "4, m2m"}], "the parts' distances from each other, from an antisite's lattice site": [2.71], "other atoms far off any site, with that distance": [["Ti", 1.29]]}}, {"form": 18, "energy, eV": {"r²SCAN": 1.13, "PBEsol": 0.99, "RPBE": 0.99}, "in r²SCAN": {"parts": [{"part": "Al vacancy", "site's multiplicity and symmetry": "4, m2m"}, {"part": "Ti on Al's site", "site's multiplicity and symmetry": "4, m2m", "moment": 0.86}], "the parts' distances from each other, from an antisite's lattice site": [2.71]}}], "hops, with energies likewise": [{"hop": 1, "from form": 6, "to form": 8, "moves": ["Ti goes 2.41 Å along about ⟨10-1⟩, from Al's site to Al's site"], "saddle, eV": {"r²SCAN": 0.84, "PBEsol": 0.81, "RPBE": 0.82}}, {"hop": 2, "from form": 18, "to form": 17, "moves": ["Ti goes 0.96 Å, from Al's site to off the sites"], "saddle, eV": {"r²SCAN": 1.12, "PBEsol": 0.93, "RPBE": 0.96}}, {"hop": 3, "from form": 6, "to form": 1, "moves": ["Al goes 2.66 Å along about ⟨101⟩, from Al's site to Al's site"], "saddle, eV": {"r²SCAN": 1.19, "PBEsol": 1.11, "RPBE": 1.06}}, {"hop": 4, "from form": 8, "to form": 4, "moves": ["Al goes 2.61 Å along about ⟨101⟩, from Al's site to Al's site"], "saddle, eV": {"r²SCAN": 1.17, "PBEsol": 1.1, "RPBE": 1.06}, "r²SCAN Vineyard prefactor from form 1, THz": 11.0}, {"hop": 5, "from form": 2, "to form": 6, "moves": ["Al goes 2.66 Å along about ⟨101⟩, from Al's site to Al's site"], "saddle, eV": {"r²SCAN": 1.32, "PBEsol": 1.25, "RPBE": 1.2}, "r²SCAN Vineyard prefactor from form 1, THz": 6.9}, {"hop": 6, "from form": 9, "to form": 5, "moves": ["Al goes 2.67 Å along about ⟨10-1⟩, from Al's site to Al's site"], "saddle, eV": {"r²SCAN": 1.45, "PBEsol": 1.25, "RPBE": 1.2}}, {"hop": 7, "from form": 12, "to form": 14, "moves": ["Ti goes 2.62 Å, from Al's site to Al's site"], "saddle, eV": {"r²SCAN": 1.37, "PBEsol": 1.26, "RPBE": 1.27}}, {"hop": 8, "from form": 7, "to form": 8, "moves": ["Al goes 2.66 Å along about ⟨101⟩, from Al's site to Al's site"], "saddle, eV": {"r²SCAN": 1.39, "PBEsol": 1.33, "RPBE": 1.29}, "r²SCAN Vineyard prefactor from form 1, THz": 7.7}, {"hop": 9, "from form": 10, "to form": 9, "moves": ["Al goes 2.69 Å along about ⟨101⟩, from Al's site to Al's site"], "saddle, eV": {"r²SCAN": 1.61, "PBEsol": 1.4, "RPBE": 1.36}}, {"hop": 10, "from form": 16, "to form": 18, "moves": ["Al goes 2.49 Å, from Al's site to Al's site"], "saddle, eV": {"r²SCAN": 1.72, "PBEsol": 1.44, "RPBE": 1.41}}, {"hop": 11, "from form": 15, "to form": 13, "moves": ["Al goes 2.63 Å, from Al's site to Al's site"], "saddle, eV": {"r²SCAN": 1.72, "PBEsol": 1.43, "RPBE": 1.4}}, {"hop": 12, "from form": 11, "to form": 12, "moves": ["Al goes 2.75 Å along about ⟨10-1⟩, from Al's site to Al's site"], "saddle, eV": {"r²SCAN": 1.8, "PBEsol": 1.57, "RPBE": 1.52}}, {"hop": 13, "from form": 14, "to form": 2, "moves": ["Al goes 2.77 Å, from Al's site to Al's site"], "saddle, eV": {"r²SCAN": 1.88, "PBEsol": 1.73, "RPBE": 1.66}, "r²SCAN Vineyard prefactor from form 1, THz": 11.0}, {"hop": 14, "from form": 13, "to form": 12, "moves": ["Al goes 2.78 Å, from Al's site to Al's site"], "saddle, eV": {"r²SCAN": 1.98, "PBEsol": 1.73, "RPBE": 1.65}, "r²SCAN Vineyard prefactor from form 1, THz": 13.0}, {"hop": 15, "from form": 11, "to form": 16, "moves": ["Al goes 2.77 Å, from Al's site to Al's site"], "saddle, eV": {"r²SCAN": 2.01, "PBEsol": 1.78, "RPBE": 1.71}, "r²SCAN Vineyard prefactor from form 1, THz": 13.0}, {"hop": 16, "from form": 5, "to form": 18, "moves": ["Al goes 2.76 Å, from Al's site to Al's site"], "saddle, eV": {"r²SCAN": 1.99, "PBEsol": 1.79, "RPBE": 1.73}, "r²SCAN Vineyard prefactor from form 1, THz": 17.0}, {"hop": 17, "from form": 14, "to form": 6, "moves": ["Al goes 2.88 Å, from Al's site to Al's site"], "saddle, eV": {"r²SCAN": 1.98, "PBEsol": 1.78, "RPBE": 1.73}, "r²SCAN Vineyard prefactor from form 1, THz": 13.0}, {"hop": 18, "from form": 10, "to form": 15, "moves": ["Al goes 2.78 Å, from Al's site to Al's site"], "saddle, eV": {"r²SCAN": 2.05, "PBEsol": 1.78, "RPBE": 1.74}, "r²SCAN Vineyard prefactor from form 1, THz": 13.0}], "directions": {"along a": {"the hops in one period of r²SCAN's route, each in some orientation and sense": [5, 1, 4, 4, 1, 5], "limiting hop": {"r²SCAN": 5, "PBEsol": 5, "RPBE": 5}, "migration barrier, eV": {"r²SCAN": 1.32, "PBEsol": 1.25, "RPBE": 1.2, "spread": "0.12 eV, or 9% of their mean size"}, "form 1 isn't on this route, whose barrier from its own lowest form is, in eV": {"r²SCAN": 1.17, "PBEsol": 1.11, "RPBE": 1.07}, "activation energy, with its formation, eV": {"r²SCAN": 4.14, "PBEsol": 3.97, "RPBE": 3.7, "spread": "0.44 eV, or 11% of their mean size"}, "r²SCAN migration volume": 2.3, "rates": {"r²SCAN unstable mode, i THz": 4.9, "r²SCAN Vineyard prefactor from form 1, in the fixed cell, THz": 6.9, "prefactor with thermal expansion, as used, THz": 13.0, "log10 of the passages over one such saddle each way, per second, over the number of defects in the lowest form": {"100 °C": {"r²SCAN": -4.7, "PBEsol": -3.7, "RPBE": -3.1, "spread": 1.6}, "300 °C": {"r²SCAN": 1.5, "PBEsol": 2.2, "RPBE": 2.5, "spread": 1.0}, "400 °C": {"r²SCAN": 3.2, "PBEsol": 3.8, "RPBE": 4.1, "spread": 0.9}}}, "log10 of the defect's own diffusion coefficient at 300 °C, in cm²/s": {"r²SCAN": -13.7, "PBEsol": -13.1, "RPBE": -12.7}, "limiting saddle, in r²SCAN": {"moving atoms": [{"element": "Al", "off the straight line": 0.21, "neighbours": {"Al": "2 at 2.51, 1 at 2.85", "Ti": "2 at 2.63, 1 at 2.86"}}], "structure": {"elements, in order": "Al62Ti33", "positions": [[-10.5795, 0.0, 2.8409], [-9.7655, -2.2053, 1.9621], [-1.938, -9.8694, 1.9621], [-7.8335, -6.0351, -0.0016], [-1.9607, -6.0501, -5.986], [-7.8304, -8.1299, 1.999], [-7.805, -3.9743, 2.0022], [-5.806, 0.0, -4.0482], [-7.8598, 0.0, -1.9708], [-5.8723, -2.0711, -2.0038], [1.9552, -10.0036, -2.0038], [-5.8482, 0.0, -0.0213], [-7.8561, 0.0, 1.9953], [-5.8679, -2.0718, 2.0044], [1.9596, -10.0029, 2.0044], [-5.8977, 0.0001, 4.0012], [-7.8688, 0.0, 5.9641], [-5.8847, -2.0697, 5.9851], [-5.8847, -10.005, -1.9977], [-3.9135, -6.0537, -3.9865], [-5.8766, -6.0451, -1.9894], [-3.9194, -8.1317, -1.998], [-3.9138, -3.9819, -1.9779], [-3.9135, -6.0396, 0.0021], [-5.8718, -6.0318, 1.9959], [-3.9374, -8.0917, 2.0006], [-3.9141, -3.9406, 1.9953], [-3.9134, -6.0211, 3.9962], [1.9509, -6.0296, -1.9894], [-3.9138, -8.0929, 6.0049], [-3.9194, -3.943, 5.9848], [-3.8461, 0.0, -2.0848], [-1.9582, -2.0944, -2.0134], [-1.9582, -9.9803, 5.9694], [-1.9578, 0.0, -0.007], [-3.9132, 0.0, 1.9908], [-1.9631, -2.074, 1.9951], [-1.9631, -10.0006, -5.9877], [-9.7889, 0.0, -3.9783], [-11.7151, 0.0, -1.936], [-9.7889, -2.0308, -1.9682], [-1.9614, -10.0438, -1.9682], [-0.0082, -6.0426, -3.9852], [-1.9583, -6.0475, -1.9918], [-0.006, -8.1295, -1.9975], [-0.0034, -3.9521, -1.9944], [-0.006, -6.0396, -0.0015], [-1.9607, -6.0247, 1.9968], [0.0224, -8.1004, 2.0023], [-0.0029, -3.9448, 1.9991], [-0.0083, -6.0322, 3.9976], [-1.9583, -6.0272, 5.991], [-7.8308, -8.1226, -1.9944], [-7.8335, -3.9452, -1.9975], [-13.6821, 0.0, 0.0382], [-7.8382, 0.0, -5.9852], [-5.8702, -2.0834, -5.974], [-5.8702, -9.9913, 2.0088], [3.914, -6.0351, 0.0021], [1.9556, -6.0429, 1.9959], [-3.9141, -8.1341, -5.9875], [-3.9374, -3.983, -5.9822], [-9.7904, -4.1364, -0.0085], [-1.963, -7.9383, -0.0085], [-7.8262, -10.1865, 0.0045], [-7.7705, -1.9154, -0.0018], [-5.8776, -4.1706, -3.9745], [-5.8776, -7.9042, 4.0082], [-5.8725, -4.1514, -0.0036], [1.9549, -7.9233, -0.0036], [-5.8769, -4.1473, 3.9978], [-5.877, -7.9275, -3.9851], [-3.9327, -10.1934, -3.9882], [-3.9608, -2.018, -3.9754], [-3.9591, -10.1293, 0.0358], [-3.9115, -1.8834, -0.0315], [-3.9608, -10.0567, 4.0073], [-3.9327, -1.8813, 3.9946], [-1.96, -4.1554, -3.9861], [-1.96, -7.9193, 3.9966], [-1.9546, -4.1449, -0.0005], [-9.7821, -7.9298, -0.0005], [-1.9596, -4.1215, 4.0025], [-1.9596, -7.9532, -3.9803], [0.0207, -10.1921, -4.001], [-7.8393, -1.8977, 3.992], [0.057, -10.1593, -0.0019], [0.0013, -1.8882, 0.0045], [-0.0119, -10.177, 3.992], [-7.8067, -1.8826, -4.001], [1.9512, -4.1522, -0.0071], [-5.8763, -7.9225, -0.0071], [3.9159, -10.1913, -0.0314], [-11.7866, -1.9455, 0.0358], [-9.797, 0.0001, 0.0876]]}}}, "along b": {"the hops in one period of r²SCAN's route, each in some orientation and sense": [15, 10, 2, 2, 10, 15, 12, 7, 17, 17, 7, 12], "limiting hop": {"r²SCAN": 15, "PBEsol": 15, "RPBE": 15}, "migration barrier, eV": {"r²SCAN": 2.01, "PBEsol": 1.78, "RPBE": 1.71, "spread": "0.31 eV, or 17% of their mean size"}, "form 1 isn't on this route, whose barrier from its own lowest form is, in eV": {"r²SCAN": 1.7, "PBEsol": 1.44, "RPBE": 1.39}, "activation energy, with its formation, eV": {"r²SCAN": 4.83, "PBEsol": 4.51, "RPBE": 4.2, "spread": "0.63 eV, or 14% of their mean size"}, "r²SCAN migration volume": 2.4, "rates": {"r²SCAN unstable mode, i THz": 4.6, "r²SCAN Vineyard prefactor from form 1, in the fixed cell, THz": 13.0, "prefactor with thermal expansion, as used, THz": 25.0, "log10 of the passages over one such saddle each way, per second, over the number of defects in the lowest form": {"100 °C": {"r²SCAN": -13.8, "PBEsol": -10.7, "RPBE": -9.6, "spread": 4.2}, "300 °C": {"r²SCAN": -4.3, "PBEsol": -2.3, "RPBE": -1.6, "spread": 2.7}, "400 °C": {"r²SCAN": -1.7, "PBEsol": 0.1, "RPBE": 0.6, "spread": 2.3}}}, "log10 of the defect's own diffusion coefficient at 300 °C, in cm²/s": {"r²SCAN": -19.0, "PBEsol": -17.0, "RPBE": -16.4}, "limiting saddle, in r²SCAN": {"moving atoms": [{"element": "Al", "off the straight line": 0.03, "neighbours": {"Al": "2 at 2.56, 1 at 2.96, 1 at 3.06, 1 at 3.17", "Ti": "2 at 2.60, 1 at 2.90"}, "Bader charge": -0.58, "Bader volume": 21.2}], "structure": {"elements, in order": "Al62Ti33", "positions": [[-9.817, -0.0172, -0.0127], [-1.9766, -10.0436, 1.9957], [-7.8359, -6.0342, 0.0202], [-1.9864, -6.0262, -5.9871], [-7.8207, -8.1295, 1.9957], [-7.875, -3.9024, 1.9957], [-5.8758, -0.0002, -3.8532], [-7.8569, -0.0016, -1.9834], [-5.8881, -2.0899, -1.944], [1.9629, -9.9801, -1.9786], [-5.8745, 0.0014, 0.0154], [-7.842, -0.0036, 1.9957], [-5.8749, -2.0869, 1.9957], [1.9512, -9.9967, 1.9957], [-5.8745, 0.0014, 3.9759], [-7.8569, -0.0016, 5.9748], [-5.8881, -2.0899, 5.9354], [-5.8646, -9.9802, -2.0128], [-3.9277, -6.0252, -3.9982], [-5.8763, -6.0507, -1.9807], [-3.9145, -8.1189, -1.9996], [-3.9063, -3.9873, -1.9371], [-3.9082, -6.0476, 0.0116], [-5.8765, -6.0385, 1.9957], [-3.9122, -8.1671, 1.9957], [-3.9034, -3.9559, 1.9957], [-3.9083, -6.0476, 3.9798], [1.9512, -6.0507, -2.0107], [-3.9145, -8.1189, 5.9909], [-3.9063, -3.9873, 5.9285], [-9.817, -0.0172, 4.0041], [-3.884, 0.0225, -1.9489], [-1.9216, -2.094, -1.9394], [-1.9624, -9.9887, 5.9942], [-1.9286, -0.0021, 0.0312], [-3.9047, -0.0038, 1.9957], [-1.9155, -2.0802, 1.9957], [-1.9411, -10.0017, -5.9871], [-9.7561, -0.0021, -4.0226], [-11.7115, 0.0225, -2.0425], [-9.7491, -2.094, -2.052], [-1.9624, -9.9887, -2.0028], [-0.0084, -6.0342, -4.0115], [-1.9554, -6.0355, -1.9966], [-0.0022, -8.1187, -1.9997], [-0.0054, -3.9679, -1.9998], [0.0062, -6.0456, 0.0022], [-1.9418, -6.0482, 1.9957], [-0.0104, -8.1345, 1.9957], [0.0688, -3.9304, 1.9957], [0.0062, -6.0456, 3.9892], [-1.9554, -6.0355, 5.988], [-7.8297, -8.1187, -1.9916], [-7.8328, -3.9679, -1.9916], [-13.7033, -0.0002, -0.1382], [-7.748, -0.0015, -5.9871], [-4.8425, -0.9685, -5.9871], [-5.8545, -10.0439, 1.9957], [3.8998, -6.0252, 0.0067], [1.9693, -6.0064, 1.9957], [-3.9139, -8.1195, -5.9871], [-4.0127, -3.8144, -5.9871], [-9.8143, -4.1205, 0.018], [-1.9627, -7.9439, -0.0023], [-7.8206, -10.1737, -0.011], [-7.8565, -1.8916, 0.0064], [-5.8822, -4.1455, -3.9401], [-5.863, -7.9418, 3.9867], [-5.8773, -4.1564, 0.0178], [1.9543, -7.9275, 0.0107], [-5.8774, -4.1564, 3.9735], [-5.8731, -7.9275, -4.0021], [-3.9095, -10.1789, -4.0057], [-3.8854, -1.9464, -3.7772], [-3.9258, -10.1994, 0.009], [-3.8943, -1.8978, 0.0119], [-3.9258, -10.1993, 3.9824], [-3.8943, -1.8979, 3.9795], [-1.9869, -4.1205, -4.0094], [-1.9627, -7.9439, 3.9937], [-1.9269, -4.155, 0.0286], [-9.7885, -7.924, 0.0107], [-1.9269, -4.155, 3.9628], [-1.961, -7.924, -4.0021], [0.0068, -10.1737, -3.9804], [-7.8565, -1.8916, 3.985], [-0.0029, -10.1704, -0.0102], [0.0463, -1.9016, 0.0165], [-0.0029, -10.1703, 4.0016], [-7.7811, -1.9016, -4.0079], [1.9452, -4.1455, -0.0513], [-5.863, -7.9418, 0.0047], [3.9179, -10.1789, 0.0143], [-11.7129, -1.9464, -0.2142], [-9.9363, -1.9266, 1.9957]]}}}, "along c": {"the hops in one period of r²SCAN's route, each in some orientation and sense": [8, 1, 3, 3, 1, 8], "limiting hop": {"r²SCAN": 8, "PBEsol": 8, "RPBE": 8}, "migration barrier, eV": {"r²SCAN": 1.39, "PBEsol": 1.33, "RPBE": 1.29, "spread": "0.10 eV, or 8% of their mean size"}, "activation energy, with its formation, eV": {"r²SCAN": 4.21, "PBEsol": 4.06, "RPBE": 3.79, "spread": "0.42 eV, or 10% of their mean size"}, "r²SCAN migration volume": 2.7, "rates": {"r²SCAN unstable mode, i THz": 4.6, "r²SCAN Vineyard prefactor from form 1, in the fixed cell, THz": 7.7, "prefactor with thermal expansion, as used, THz": 17.0, "log10 of the passages over one such saddle each way, per second, over the number of defects in the lowest form": {"100 °C": {"r²SCAN": -5.6, "PBEsol": -4.8, "RPBE": -4.2, "spread": 1.4}, "300 °C": {"r²SCAN": 1.0, "PBEsol": 1.5, "RPBE": 1.9, "spread": 0.9}, "400 °C": {"r²SCAN": 2.8, "PBEsol": 3.3, "RPBE": 3.5, "spread": 0.7}}}, "log10 of the defect's own diffusion coefficient at 300 °C, in cm²/s": {"r²SCAN": -14.2, "PBEsol": -13.7, "RPBE": -13.3}, "limiting saddle, in r²SCAN": {"moving atoms": [{"element": "Al", "off the straight line": 0.2, "neighbours": {"Al": "2 at 2.52, 1 at 2.93", "Ti": "2 at 2.62, 1 at 2.81"}}], "structure": {"elements, in order": "Al62Ti33", "positions": [[-8.9792, 0.0, 1.1514], [-9.8324, -2.2126, 2.0163], [-2.0049, -9.8622, 2.0163], [-7.8233, -6.0554, -0.0033], [-1.9542, -6.0597, -5.9902], [-7.8167, -8.1487, 1.993], [-7.8153, -3.9702, 1.9934], [-5.8559, 0.0001, -4.0128], [-7.8844, 0.0, -1.9144], [-5.872, -2.0761, -2.0029], [1.9555, -9.9986, -2.0028], [-5.9416, 0.0, 0.0624], [-5.8862, -2.0713, 1.9943], [1.9413, -10.0034, 1.9943], [-5.8853, 0.0, 3.9637], [-7.8218, 0.0, 5.9494], [-5.8653, -2.0706, 5.985], [-5.8653, -10.0042, -1.9978], [-3.9129, -6.0496, -3.9959], [-5.8678, -6.046, -2.0039], [-3.9134, -8.1189, -2.0043], [-3.9121, -3.9579, -1.9975], [-3.9116, -6.0268, -0.0018], [-5.8689, -6.0348, 1.9935], [-3.9352, -8.0987, 1.9928], [-3.9181, -3.9339, 1.9935], [-3.9129, -6.0251, 3.9868], [1.9596, -6.0287, -2.0039], [-3.9121, -8.1169, 5.9852], [-3.9134, -3.9558, 5.9785], [-9.783, 0.0, 3.9643], [-3.9302, 0.0, -1.9936], [-1.9539, -2.076, -2.0066], [-1.9539, -9.9987, 5.9762], [-1.9593, 0.0, -0.0055], [-3.909, 0.0, 1.9978], [-1.9548, -2.0679, 1.9929], [-1.9547, -10.0068, -5.9899], [-9.7794, 0.0, -3.988], [-11.688, 0.0, -1.9517], [-9.7751, -2.0991, -1.9819], [-1.9477, -9.9756, -1.9819], [0.0031, -6.0421, -4.0], [-1.955, -6.03, -2.0007], [0.0055, -8.089, -2.0172], [0.004, -3.951, -1.9981], [0.0041, -6.0193, -0.0033], [-1.9543, -6.0151, 1.9926], [0.0121, -8.1046, 1.9935], [0.0107, -3.926, 1.9931], [0.0031, -6.0326, 3.9828], [-1.955, -6.0447, 5.9821], [-7.8234, -8.1237, -1.9981], [-7.8219, -3.9857, -2.0173], [-13.6585, 0.0, 0.0222], [-7.8172, 0.0, -5.9884], [-5.8306, -2.0476, -5.9927], [-5.8306, -10.0271, 1.99], [3.9158, -6.048, -0.0019], [1.9585, -6.0399, 1.9935], [-3.918, -8.1408, -5.9894], [-3.9352, -3.9761, -5.99], [-9.7796, -4.1788, -0.0148], [-1.9521, -7.896, -0.0148], [-7.8265, -10.1903, -0.0226], [-7.7844, -2.0179, -0.0234], [-5.8681, -4.1574, -3.996], [-5.8681, -7.9173, 3.9868], [-5.8696, -4.1624, -0.0155], [1.958, -7.9123, -0.0154], [-5.8774, -4.1382, 3.9984], [-5.8774, -7.9366, -3.9844], [-3.9115, -10.1912, -3.9893], [-3.9242, -1.9338, -3.9778], [-3.8835, -10.1452, 0.0062], [-3.9395, -1.8763, 0.001], [-3.9242, -10.1409, 4.005], [-3.9115, -1.8835, 3.9935], [-1.948, -4.1682, -3.9864], [-1.9479, -7.9065, 3.9964], [-1.9544, -4.1296, -0.0074], [-9.7818, -7.9451, -0.0074], [-1.9563, -4.1358, 3.9907], [-1.9563, -7.939, -3.9921], [-0.0045, -10.186, -3.9639], [-7.8237, -1.9222, 3.9659], [0.0429, -10.0569, -0.0233], [0.0009, -1.8845, -0.0225], [0.0038, -10.1526, 3.9659], [-7.832, -1.8887, -3.9639], [1.9638, -4.1501, -0.0057], [-5.8636, -7.9246, -0.0057], [3.888, -10.1984, 0.0009], [-11.711, -1.9295, 0.0063], [-11.6608, 0.0, 1.9878]]}}}}, "for reference, copper's vacancy, calculated alike": {"migration barrier, eV": {"r²SCAN": 0.81, "PBEsol": 0.82, "RPBE": 0.69}, "activation energy, with its formation, eV": {"r²SCAN": 1.96, "PBEsol": 2.07, "RPBE": 1.68}}, "doubts": ["Some of these results are doubtful; see the notes after them."], "notes_on_the_results": {"doubts": ["The search found other magnetic states, lower by up to 0.14 eV in r²SCAN and 0.03 eV in RPBE. Their energies are used, but their structures weren't relaxed again. r²SCAN tends to overstate metals' magnetism."]}, "run_times": ["r²SCAN relaxation of the crystal, and its stresses in each functional, in our DFT code (6 atoms): 134 s on 16 vCPUs (AMD EPYC).", "r²SCAN relaxation in our DFT code (96 atoms): 17 s on 16 vCPUs (AMD EPYC).", "r²SCAN single point, with a search for lower electronic states, in our DFT code (96 atoms): 395 s on 16 vCPUs (Intel Xeon).", "PBEsol single point, with a search for lower electronic states, in our DFT code (96 atoms): 144 s on 16 vCPUs (AMD EPYC).", "RPBE single point, with a search for lower electronic states, in our DFT code (96 atoms): 124 s on 16 vCPUs (AMD EPYC).", "r²SCAN vibrations in our DFT code, 6 runs (95 to 96 atoms): 11 to 186 s each on one H200.", "search for forms and paths on a learned potential (95 atoms): 5,429 s on 16 vCPUs (AMD EPYC).", "r²SCAN single points on proposed structures in our DFT code, 9 runs (95 atoms): 91 to 206 s each on 16 vCPUs (AMD EPYC, Intel Xeon).", "r²SCAN relaxation in our DFT code, 18 runs (95 atoms): 7 to 15 s each on one H200.", "r²SCAN climbing-image elastic band in our DFT code, 19 runs (95 atoms): 15 to 22 s each on one H200.", "r²SCAN single point, with a search for lower electronic states, in our DFT code, 36 runs (95 atoms): 15 to 35 s each on one H200.", "PBEsol single point, with a search for lower electronic states, in our DFT code, 36 runs (95 atoms): 11 to 20 s each on one H200.", "RPBE single point, with a search for lower electronic states, in our DFT code, 36 runs (95 atoms): 11 to 25 s each on one H200."]}